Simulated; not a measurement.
{"material": "Fm-3m LaH₂(110) on F-43m CdTe(110)", "family": "metals on semiconductors and insulators", "design": {"substrate": "CdTe", "film": "LaH2", "fit": 1}, "method": "One abrupt interface between two stoichiometric slabs in vacuum, at 0 K, with the film strained to the substrate. Indices are on the axes of each space group's standard setting. Each crystal was relaxed beforehand in r²SCAN+rVV10 in VASP. The learned potential PET-MAD ranked its faces and endings, and with D3 chose the arrangement, and but for magnetic metals and some other magnets set the film's thinning and inner displacements and each slab's far face, which DFT holds as they are. r²SCAN+rVV10 in our DFT code (PAW, 480 eV, dipole correction) relaxed up to 6 Å on each side of the interface, and the same atoms of each slab alone, for up to three pairs of endings. The values are those of the pair with the highest work of separation less the cost of its two cuts, which is the potential's less what the bare slabs gain in DFT. Band edges are those of the unstrained bulk crystals in HSE06, plus any spin–orbit shift from r²SCAN in VASP, lined up by the atoms' potentials in each slab's middle, and followed to the interface along any field there.", "check_against_measurements": {"summary": "The barriers were compared with published measurements on 249 pairs, whatever face was measured and with a pair's two barriers related by its measured gap, and were 0.45 eV off for electrons and 0.53 for holes (root mean square), with the largest misses on wide gaps. Their differences between two substrates under one metal beat predicting none, though for electrons only narrowly without the gaps of over 5 eV, but those between two metals on one substrate didn't: they were 0.44 eV off against 0.38, though 70% of those measured at 0.2 eV or more had the right sign. The works were compared with those of 62 pairs, mostly from liquid drops on ceramics or glass and then raised by 28% (the median by which the solid metals' calculated surface energies exceed their liquids' measured surface tensions), and were 0.76 J/m² too high on average, most of all on nitrides, SiC and diamond, and their differences were worse than predicting none (1.04 against 0.54 J/m²). The dipole is unchecked. Where two metals' barriers were calculated to differ by 0.65 eV or more, the measured difference was typically a third of that, so a ranking of metals is the calculation's, and may not hold in real contacts. The 25 electron barriers that were calculated at 0.6 eV or less, with 1.5 eV or more for holes, were 0.5 eV too low on average. About a fifth of the library was added after this comparison: most of its magnets, ordered alloys and semimetals, every crystal of over 24 atoms, and those with Pr, Nd or a noble gas. Eleven electron barriers with those metals, seven of them Cr's, were then 0.77 eV off, or 0.43 without Cr on BN, which was 2.2 eV too low. Three more were stopped unfinished.", "properties": {"electron barrier": {"bar": "missed, with an error in a change of substrate of 0.63 eV, against a bar of 0.40 and 1.31 for predicting no change", "least_change_taken_as_resolved": "0.65 eV"}, "hole barrier": {"bar": "missed, with an error in a change of substrate of 0.80 eV, against a bar of 0.40 and 1.71 for predicting no change", "least_change_taken_as_resolved": "0.8 eV"}}, "failed": {"a barrier's change between two metals on one substrate": "an error of 0.44 eV, against a bar of 0.40 and 0.38 for predicting no change", "work of separation": "an error in a change of 1.04 J/m², against a bar of 0.45 and 0.54 for predicting no change"}}, "known_limit": "Against measurements of liquid metals on crystals with a gap, this method's works of separation did worse than predicting no change. They are those of ideal, clean faces, and can be many times the measured ones, above all on diamond, SiC and nitrides. Our DFT code often warns that a k-mesh, which is shifted off Γ, lacks the crystal's symmetry. For 107 bulk crystals with that warning, the HSE06 gaps were within 0.1 eV of VASP's. Its effect on the slabs is untested.", "warnings": ["Nothing tests how far the two crystals would react in time, or whether this interface could be grown. Other faces, endings or oxygen contents can give very different values."], "caution": "Some of these results are doubtful; see the notes after them.", "substrate": {"formula": "CdTe", "space_group": "F-43m", "lattice_lengths_A": [6.527, 6.527, 6.527], "face": "(110)", "cells_in_the_ending": 1, "outer_planes_before_relaxing": "CdTe, CdTe at 2.3 Å", "on_the_relaxed_bare_face": "each element's outermost atom lies at a depth of 0.0 Å for Te and 0.8 Å for Cd", "hse06_gap_eV": 1.29, "r2scan_rvv10_gap_without_spin_orbit_coupling_eV": 1.17, "spin_orbit_coupling_included": true, "bare_ionisation_energy_eV": 5.45, "bare_electron_affinity_eV": 4.16}, "film": {"formula": "LaH2", "space_group": "Fm-3m", "lattice_lengths_A": [5.651, 5.651, 5.651], "face": "(110)", "cells_in_the_ending": 1, "outer_planes_before_relaxing": "LaH₂, LaH₂ at 2.0 Å", "on_the_relaxed_bare_face": "each element's outermost atom lies at a depth of 0.0 Å for H and 0.2 Å for La", "note": "The lattice lengths are the unstrained crystal's, and the bare levels the strained film's.", "bare_work_function_eV": 1.74}, "fit": "4 cells of LaH₂(110) on 3 of CdTe(110), with [1-10] along [1-1-2], in 90.4 Å² and 132 atoms; the film is strained by +0.0% and +0.0% in the plane and +0.1% along its normal", "values": {"electron_barrier_eV": 0.25, "hole_barrier_eV": 1.04, "work_of_separation_J_per_m2": 1.1, "shortest_distance_across_A": 2.16, "interface_dipole_eV": -2.67}, "standard_errors": {}, "definitions": {"electron_barrier_eV": "The substrate's conduction edge less the Fermi level.", "hole_barrier_eV": "The Fermi level less the substrate's valence edge.", "work_of_separation_J_per_m2": "The energy to part the interface into two relaxed slabs, with the film still strained.", "shortest_distance_across_A": "The shortest distance between an atom of the substrate and one of the film.", "interface_dipole_eV": "How far joining raises the film's levels against the substrate's, from where a common vacuum level puts them."}, "search": ["the learned potential PET-MAD, with D3's dispersion, relaxed 32 placings, and has a work of separation of 1.23 J/m² for this one", "CdTe ends, before relaxing and in one cell of its face, in CdTe, CdTe at 2.3 Å", "LaH₂ ends, before relaxing and in one cell of its face, in LaH₂, LaH₂ at 2.0 Å"], "other_endings": [], "bonding": "shortest distance across 2.16 Å (H–Cd, the film's atom first); contacts within 1.17 times their covalent radii and 0.7 Å of both atoms' shortest: La–Te 11.1 per nm² at 3.10–3.57 Å, La–Cd 2.2 per nm² at 3.76–3.82 Å", "structure": {"cell_A": [[4.615, 6.527, 0.0], [-9.23, 6.527, 0.0], [0.0, 0.0, 46.08]], "symbols": "Cd Te Cd Te Cd Te Cd Te Cd Te Cd Te Cd Te Cd Te Cd Te Cd Te Cd Te Cd Te Cd Te Cd Te Cd Te Cd Te Cd Te Cd Te Cd Te Cd Te Cd Te Cd Te Cd Te Cd Te Cd Te Cd Te Cd Te Cd Te Cd Te Cd Te La H H La H H La H H La H H La H H La H H La H H La H H La H H La H H La H H La H H La H H La H H La H H La H H La H H La H H La H H La H H La H H La H H La H H La H H", "substrate_atoms": 60, "positions_from_the_learned_potential_A": [[-2.31, 10.26, 7.49], [-4.62, 11.57, 6.69], [-4.62, 6.46, 9.11], [-2.31, 8.11, 9.24], [-2.31, 9.79, 11.5], [-4.62, 11.42, 11.5], [-4.62, 13.05, 13.81], [-2.31, 8.16, 13.81], [-2.31, 9.79, 16.11], [-4.62, 11.42, 16.11], [-4.62, 6.53, 18.42], [-2.31, 8.16, 18.42], [-2.31, 9.79, 20.73], [-4.62, 11.42, 20.73], [-4.62, 6.53, 23.04], [-2.31, 8.16, 23.04], [-2.35, 9.71, 25.51], [-4.6, 11.47, 25.53], [-4.38, 7.32, 26.89], [-1.42, 9.92, 28.53], [2.3, 3.73, 7.49], [-0.0, 5.04, 6.69], [-4.62, 12.99, 9.11], [-6.93, 8.11, 9.24], [2.31, 3.26, 11.5], [0.0, 4.9, 11.5], [0.0, 6.53, 13.81], [-6.92, 8.16, 13.81], [2.31, 3.26, 16.11], [0.0, 4.9, 16.11], [0.0, 0.0, 18.42], [-6.92, 8.16, 18.42], [-6.92, 9.79, 20.73], [0.0, 4.9, 20.73], [0.0, 0.0, 23.04], [-6.92, 8.16, 23.04], [-6.25, 9.06, 25.71], [0.06, 4.91, 25.42], [3.91, 6.61, 27.73], [1.14, 2.74, 28.32], [-2.31, 3.73, 7.49], [-4.62, 5.04, 6.69], [-0.0, 6.46, 9.11], [2.3, 8.11, 9.24], [-2.31, 3.26, 11.5], [-4.62, 4.9, 11.5], [-4.62, 6.53, 13.81], [2.31, 8.16, 13.81], [-2.31, 3.26, 16.11], [-4.62, 4.9, 16.11], [0.0, 6.53, 18.42], [2.31, 8.16, 18.42], [-2.31, 3.26, 20.73], [-4.62, 4.9, 20.73], [0.0, 6.53, 23.04], [2.31, 8.16, 23.04], [-2.27, 3.54, 25.03], [-4.68, 4.93, 25.32], [-1.65, 6.98, 26.23], [1.67, 8.0, 26.92], [1.37, 3.14, 39.16], [-7.94, 7.27, 39.39], [-0.86, 2.27, 39.39], [-2.09, 3.13, 37.42], [0.19, 3.97, 37.37], [-6.69, 8.83, 37.37], [1.37, 3.14, 35.38], [-7.85, 7.21, 35.37], [-0.95, 2.33, 35.37], [-2.09, 3.15, 33.42], [0.19, 3.97, 33.41], [-6.68, 8.82, 33.4], [1.37, 3.16, 31.46], [-7.9, 7.29, 31.4], [-0.95, 2.26, 31.42], [-2.08, 3.13, 29.48], [-0.47, 4.5, 30.69], [-5.93, 8.31, 30.71], [-3.25, 6.4, 39.16], [-3.33, 4.01, 39.39], [-5.48, 5.53, 39.39], [-6.71, 6.4, 37.42], [-4.42, 7.23, 37.37], [-2.07, 5.57, 37.37], [-3.24, 6.4, 35.38], [-3.23, 3.94, 35.37], [-5.57, 5.59, 35.37], [-6.72, 6.37, 33.38], [-4.41, 7.23, 33.33], [-2.11, 5.6, 33.32], [-3.25, 6.43, 31.27], [-3.26, 4.03, 31.39], [-5.51, 5.64, 31.37], [-6.75, 6.44, 29.47], [-4.47, 7.21, 29.22], [-2.05, 5.58, 29.32], [3.68, 6.4, 39.16], [-5.64, 10.54, 39.39], [1.45, 5.53, 39.39], [0.22, 6.4, 37.42], [2.5, 7.23, 37.37], [-4.38, 12.1, 37.37], [3.68, 6.4, 35.38], [-5.54, 10.47, 35.37], [1.36, 5.59, 35.37], [0.21, 6.4, 33.39], [2.53, 7.22, 33.36], [-4.39, 12.1, 33.46], [3.77, 6.33, 31.4], [-5.61, 10.49, 31.3], [1.43, 5.66, 31.35], [0.24, 6.45, 29.39], [2.53, 7.24, 29.71], [-4.49, 12.17, 29.23], [-0.94, 9.66, 39.16], [-1.02, 7.27, 39.39], [-3.17, 8.79, 39.39], [-4.4, 9.66, 37.42], [-2.11, 10.49, 37.37], [0.24, 8.83, 37.37], [-0.94, 9.66, 35.38], [-0.92, 7.21, 35.37], [-3.26, 8.86, 35.37], [-4.39, 9.68, 33.34], [-2.12, 10.49, 33.47], [0.26, 8.82, 33.42], [-0.96, 9.67, 31.53], [-0.98, 7.2, 31.34], [-3.34, 8.84, 31.27], [-4.59, 9.64, 29.27], [-3.26, 11.4, 31.28], [0.82, 8.42, 30.56]], "relaxed_positions_A": [[-2.31, 10.26, 7.49], [-4.62, 11.57, 6.69], [-4.62, 6.46, 9.11], [-2.31, 8.11, 9.24], [-2.31, 9.79, 11.5], [-4.62, 11.42, 11.5], [-4.62, 13.05, 13.81], [-2.31, 8.16, 13.81], [-2.31, 9.79, 16.11], [-4.62, 11.42, 16.11], [-4.62, 6.53, 18.42], [-2.31, 8.16, 18.42], [-2.31, 9.79, 20.73], [-4.62, 11.42, 20.73], [-4.62, 6.53, 23.04], [-2.31, 8.16, 23.04], [-2.44, 9.73, 25.54], [-4.66, 11.51, 25.52], [-4.17, 7.32, 26.89], [-1.56, 10.14, 28.5], [2.3, 3.73, 7.49], [-0.0, 5.04, 6.69], [-4.62, 12.99, 9.11], [-6.93, 8.11, 9.24], [2.31, 3.26, 11.5], [0.0, 4.9, 11.5], [0.0, 6.53, 13.81], [-6.92, 8.16, 13.81], [2.31, 3.26, 16.11], [0.0, 4.9, 16.11], [0.0, 0.0, 18.42], [-6.92, 8.16, 18.42], [-6.92, 9.79, 20.73], [0.0, 4.9, 20.73], [0.0, 0.0, 23.04], [-6.92, 8.16, 23.04], [-6.17, 8.98, 25.78], [0.04, 4.81, 25.3], [3.66, 6.39, 27.96], [1.16, 3.04, 28.39], [-2.31, 3.73, 7.49], [-4.62, 5.04, 6.69], [-0.0, 6.46, 9.11], [2.3, 8.11, 9.24], [-2.31, 3.26, 11.5], [-4.62, 4.9, 11.5], [-4.62, 6.53, 13.81], [2.31, 8.16, 13.81], [-2.31, 3.26, 16.11], [-4.62, 4.9, 16.11], [0.0, 6.53, 18.42], [2.31, 8.16, 18.42], [-2.31, 3.26, 20.73], [-4.62, 4.9, 20.73], [0.0, 6.53, 23.04], [2.31, 8.16, 23.04], [-2.36, 3.53, 25.05], [-4.73, 4.95, 25.31], [-1.46, 7.02, 26.21], [1.48, 8.01, 26.96], [1.42, 3.13, 39.16], [-7.9, 7.26, 39.39], [-0.81, 2.26, 39.4], [-2.04, 3.13, 37.42], [0.24, 3.96, 37.37], [-6.64, 8.82, 37.37], [1.42, 3.13, 35.38], [-7.8, 7.2, 35.37], [-0.9, 2.32, 35.38], [-2.05, 3.15, 33.44], [0.24, 3.96, 33.48], [-6.61, 8.8, 33.44], [1.41, 3.14, 31.58], [-7.84, 7.24, 31.35], [-0.89, 2.23, 31.42], [-2.08, 3.07, 29.5], [-0.66, 4.6, 31.12], [-5.85, 8.27, 30.7], [-3.2, 6.39, 39.16], [-3.28, 4.0, 39.39], [-5.43, 5.52, 39.4], [-6.66, 6.39, 37.42], [-4.37, 7.22, 37.37], [-2.02, 5.56, 37.37], [-3.2, 6.39, 35.38], [-3.18, 3.93, 35.37], [-5.52, 5.58, 35.38], [-6.68, 6.33, 33.4], [-4.36, 7.21, 33.33], [-2.1, 5.61, 33.33], [-3.23, 6.43, 31.3], [-3.28, 3.99, 31.4], [-5.52, 5.67, 31.25], [-6.83, 6.59, 29.29], [-4.41, 7.22, 29.03], [-1.99, 5.55, 29.36], [3.72, 6.39, 39.16], [-5.59, 10.53, 39.39], [1.5, 5.52, 39.4], [0.26, 6.39, 37.42], [2.55, 7.22, 37.37], [-4.33, 12.09, 37.37], [3.73, 6.39, 35.38], [-5.49, 10.46, 35.37], [1.41, 5.58, 35.38], [0.24, 6.39, 33.42], [2.55, 7.22, 33.38], [-4.36, 12.11, 33.53], [3.81, 6.31, 31.44], [-5.57, 10.48, 31.34], [1.5, 5.57, 31.41], [0.35, 6.35, 29.44], [2.29, 7.39, 30.11], [-4.01, 11.84, 29.84], [-0.89, 9.65, 39.16], [-0.97, 7.26, 39.39], [-3.12, 8.78, 39.4], [-4.35, 9.65, 37.42], [-2.07, 10.48, 37.37], [0.28, 8.82, 37.37], [-0.89, 9.65, 35.38], [-0.88, 7.2, 35.37], [-3.21, 8.85, 35.38], [-4.3, 9.69, 33.39], [-2.03, 10.46, 33.56], [0.29, 8.82, 33.38], [-1.01, 9.7, 31.51], [-0.93, 7.22, 31.35], [-3.32, 8.84, 31.23], [-4.66, 9.76, 29.2], [-3.07, 11.22, 31.87], [0.56, 8.58, 30.17]], "largest_force_eV_per_A": 0.064}, "notes_on_the_results": {"warnings": ["The joined cell has rearranged, moving an atom of Te in CdTe by 2.3 Å and an atom of H in LaH₂ by 2.8 Å, and another search could end elsewhere.", "The crystals have begun to react or mix, and the values include that. These atoms have lost at least half of their shortest bonds to their own crystal, and are bonded to the other: 1 Cd of CdTe (from Te to La) and 2 Te of CdTe (from Cd to La)."]}, "run_times": ["structure search with the learned potential PET-MAD and D3 (132 atoms): 421 s on 16 vCPUs (AMD EPYC).", "r²SCAN+rVV10 potentials and edges of a bulk crystal in our DFT code (2 atoms): 4 s on 16 vCPUs (AMD EPYC).", "HSE06 band edges of a bulk crystal in our DFT code (2 atoms): 9 s on 16 vCPUs (AMD EPYC).", "r²SCAN+rVV10 relaxation of a slab in our DFT code, 3 runs (60 to 132 atoms): 24 to 714 s each on 16 vCPUs (AMD EPYC, Intel Xeon).", "r²SCAN+rVV10 single point of a slab in our DFT code, 3 runs (60 to 132 atoms): 37 to 699 s each on 16 vCPUs (AMD EPYC, Intel Xeon)."]}